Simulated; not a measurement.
{"subject": "Diffusion of B along the Σ5 (210)[001] symmetric tilt boundary of Cu (fcc)", "series": ["Solutes and the host's own atoms diffusing along the Σ5 (210)[001] symmetric tilt boundary of Cu (fcc), in which the moving element changes", "Diffusion of B along grain boundaries of Cu (fcc), in which the boundary changes", "Diffusion of B along the Σ5 (210)[001] symmetric tilt boundary of metals, in which the host changes"], "method": "Plane-wave PAW r²SCAN, at a cutoff of 450 eV, with no spin–orbit coupling, zero-point energy, tunnelling or entropy. The periodic cell has 180 sites and one defect, 8.8 Å from its images. Its size is fixed, as are the atoms at its second boundary, 12.3 Å away. The perfect crystal's cell has 108 sites, and meshes that are about as dense. A learned potential proposed the defect's forms and the hops between them, some of several atoms at once, within about 4.5 Å of the boundary. An optimiser of ours then relaxed on r²SCAN's forces the forms that might be lowest, and the forms and saddles of the lowest routes, aiming at 0.03 eV/Å, on 4 k-points and with a Gaussian smearing of 0.25 eV. Those runs had no spin. Hops in which atoms pass from site to site in a ring round the cell were left out. Each relaxed hop was traced from end to end, in steps that move no atom by more than about 1 Å, so a short one may have no points but its ends and its top. No frequencies were calculated. Each energy is a single point on 27 k-points, with a search for lower electronic states, extrapolated from a smearing of 0.15 eV. There the program solves a few k-points and interpolates to the rest, and the search's trials take a coarser mesh. The other methods are such single points on r²SCAN's deciding structures, on 27 k-points, scaled to their own volume of Cu: PBEsol (360 eV, lengths × 0.9964) and RPBE (360 eV, lengths × 1.0269). Lengths, charges and moments are r²SCAN's. A route is a chain of hops that carries B on without end, at least partly along the named direction, and its migration barrier is its highest point over that defect's lowest form. Each activation energy counts from the lowest state in its own cell, so where the boundary binds the mover it can have a higher one than the crystal and still carry more. An activation energy adds the cost of forming that defect from the lowest state of B in the same cell, with the host's atoms taken from or given to the perfect crystal. B was made to travel only as an interstitial.", "known_errors": "In random cases without a gap, a second search, twice as hard and on another potential, changed the easiest direction's value by 0.03 eV on average (2% of the mean value), and by over 0.1 eV in 4 of 32, and the other direction's by 0.02 eV on average (1% of the mean value), and by over 0.1 eV in 3 of 32. In tests, mostly of metals' grain boundaries, a new search in a cell of about twice the area changed the easiest direction's value by 0.15 eV on average (8% of the mean value), and by over 0.1 eV in 7 of 12, and the other direction's by 0.13 eV on average (6% of the mean value), and by over 0.1 eV in 3 of 11. One ordered boundary or interface at 0 K isn't a real one, which is more disordered and has many routes.", "lab_check": "This sort missed its lab check, of activation energies in metals. Differences between guests in one metal were off by 0.41 eV, or 148% of their measured size. Differences between metals' self-diffusion were off by 0.50 eV, or 54% of their measured size. Most guests' measurements are of the triple product, which includes segregation, and were compared with the route's top over the guest in the perfect crystal. The median of three of our higher-energy boundaries stood for a polycrystal. Each was taken in its easiest direction, though a real polycrystal needs the harder ones too.", "clean_boundary": {"method": "r²SCAN", "crystal": "fcc", "sigma": 5, "disorientation_deg": 36.87, "energy_J_m2": 0.999, "excess_volume_A": 0.35, "work_of_separation_J_m2": 2.86, "roomiest_hole_radius_A": 2.02, "roomiest_hole_radius_in_the_bulk_A": 1.79, "repeat_in_coincidence_cells": 1, "found_by": "A search of 1,082 trials on interatomic potentials, ranked by the learned PET-MAD, varied the grains' slide, the boundary's number of atoms and its repeat, at the crystal's composition. r²SCAN relaxed the lowest candidates, and this is the lowest of those that ended soundly, or the simplest that ties with it."}, "doubts": ["Some of these results are doubtful; see the notes after them."], "in_the_perfect_crystal": [{"defect": "B on a site", "searched": {"PET-MAD": {"starts": 5, "forms": 2}, "r²SCAN": {"forms": 2}}, "forms": [{"form": "A", "B": {"neighbours_A": {"Cu": [2.41, 2.41, 2.43, 2.44, 2.44, 2.46, 2.47, 2.49, 2.49, 2.5, 2.52, 2.53]}, "next_atom_beyond_those_A": 3.53, "Voronoi_volume_A3": 10.6, "from_the_nearest_Cu_site_A": 0.07, "Bader_charge_e": -0.37}, "over_the_lowest_form_eV": {"r²SCAN": 0.0}}], "lowest_form_over_the_lowest_state_of_B_here_eV": {"r²SCAN": 0.14, "PBEsol": 0.09, "RPBE": 0.42}}, {"defect": "B as an interstitial", "searched": {"PET-MAD": {"starts": 19, "forms": 1, "paths": 3}, "r²SCAN": {"forms": 1, "paths": 1}}, "forms": [{"form": "A", "B": {"neighbours_A": {"Cu": [1.94, 1.94, 1.94, 1.94, 1.94, 1.94]}, "next_atom_beyond_those_A": 3.11, "Voronoi_volume_A3": 7.3, "Bader_charge_e": -0.25}, "over_the_lowest_form_eV": {"r²SCAN": 0.0}}], "lowest_form_over_the_lowest_state_of_B_here_eV": {"r²SCAN": 0.0, "PBEsol": 0.0, "RPBE": 0.0}, "main_hops": [{"hop": 1, "between_forms": ["A", "A"], "atoms_that_move_A": [["B", 2.53]], "B_at_the_top": {"neighbours_A": {"Cu": [1.82, 1.82, 2.11, 2.12, 2.12, 2.12]}, "next_atom_beyond_those_A": 2.83, "Voronoi_volume_A3": 8.0, "Bader_charge_e": -0.16}, "top_over_its_two_ends_eV": {"r²SCAN": [0.96, 0.96]}, "top_over_the_lowest_form_eV": {"r²SCAN": 0.96}}], "lowest_route_in_any_direction": {"hops_in_a_repeat": 1, "repeat_A": 2.53, "highest_hop": 1, "migration_barrier_eV": {"r²SCAN": 0.96, "PBEsol": 0.98, "RPBE": 0.88}}}], "at_the_boundary": [{"defect": "B on a site", "searched": {"PET-MAD": {"starts": 22, "forms": 8}, "r²SCAN": {"forms": 1}}, "forms": [{"form": "A", "B": {"height_A": 1.29, "neighbours_A": {"Cu": [2.13, 2.14, 2.19, 2.19, 2.2, 2.21, 2.25, 2.32, 2.34]}, "next_atom_beyond_those_A": 3.17, "Voronoi_volume_A3": 8.6, "from_the_nearest_Cu_site_A": 0.48, "Bader_charge_e": -0.4}, "over_the_lowest_form_eV": {"r²SCAN": 0.0}}], "lowest_form_over_the_lowest_state_of_B_here_eV": {"r²SCAN": 0.29, "PBEsol": 0.28, "RPBE": 0.24}}, {"defect": "B as an interstitial", "searched": {"PET-MAD": {"starts": 76, "forms": 13, "paths": 232}, "r²SCAN": {"forms": 4, "paths": 4, "further_tops_looked_at": 9}}, "forms": [{"form": "A", "B": {"height_A": 0.0, "neighbours_A": {"Cu": [2.09, 2.09, 2.16, 2.16, 2.17, 2.17, 2.18, 2.49, 2.5]}, "next_atom_beyond_those_A": 2.99, "Voronoi_volume_A3": 8.6, "Bader_charge_e": -0.34}, "over_the_lowest_form_eV": {"r²SCAN": 0.0}}, {"form": "B", "B": {"height_A": 1.55, "neighbours_A": {"Cu": [2.03, 2.05, 2.05, 2.15, 2.16, 2.25, 2.26, 2.39]}, "next_atom_beyond_those_A": 2.83, "Voronoi_volume_A3": 8.5, "Bader_charge_e": -0.34}, "host_atoms_well_off_their_sites": 2, "over_the_lowest_form_eV": {"r²SCAN": 0.71}}, {"form": "C", "B": {"height_A": 1.6, "neighbours_A": {"Cu": [2.01, 2.02, 2.05, 2.07, 2.07, 2.12, 2.13]}, "next_atom_beyond_those_A": 2.98, "Voronoi_volume_A3": 8.4, "Bader_charge_e": -0.29}, "host_atoms_well_off_their_sites": 3, "over_the_lowest_form_eV": {"r²SCAN": 0.75}}, {"form": "D", "B": {"height_A": 2.42, "neighbours_A": {"Cu": [2.01, 2.03, 2.18, 2.2, 2.27, 2.27, 2.43, 2.44]}, "next_atom_beyond_those_A": 2.75, "Voronoi_volume_A3": 9.2, "Bader_charge_e": -0.27}, "host_atoms_well_off_their_sites": 1, "over_the_lowest_form_eV": {"r²SCAN": 0.84}}], "lowest_form_over_the_lowest_state_of_B_here_eV": {"r²SCAN": 0.0, "PBEsol": 0.0, "RPBE": 0.0}, "main_hops": [{"hop": 1, "between_forms": ["D", "C"], "atoms_that_move_A": [["B", 1.69]], "B_at_the_top": {"height_A": 2.1, "neighbours_A": {"Cu": [1.98, 2.01, 2.08, 2.1, 2.17, 2.2, 2.36, 2.58]}, "next_atom_beyond_those_A": 2.97, "Voronoi_volume_A3": 8.9, "Bader_charge_e": -0.27}, "top_over_its_two_ends_eV": {"r²SCAN": [0.05, 0.14]}, "top_over_the_lowest_form_eV": {"r²SCAN": 0.89}}, {"hop": 2, "between_forms": ["C", "D"], "atoms_that_move_A": [["B", 2.26], ["Cu", 1.41], ["Cu", 1.27], ["Cu", 0.82]], "B_at_the_top": {"height_A": 1.5, "neighbours_A": {"Cu": [2.0, 2.04, 2.06, 2.06, 2.11, 2.13, 2.25]}, "next_atom_beyond_those_A": 2.76, "Voronoi_volume_A3": 8.7, "Bader_charge_e": -0.27}, "top_over_its_two_ends_eV": {"r²SCAN": [0.27, 0.18]}, "top_over_the_lowest_form_eV": {"r²SCAN": 1.02}}, {"hop": 3, "between_forms": ["B", "A"], "atoms_that_move_A": [["B", 2.41], ["Cu", 1.78], ["Cu", 1.56]], "B_at_the_top": {"height_A": 0.84, "neighbours_A": {"Cu": [2.03, 2.04, 2.06, 2.07, 2.09, 2.3]}, "next_atom_beyond_those_A": 2.57, "Voronoi_volume_A3": 9.3, "Bader_charge_e": -0.25}, "top_over_its_two_ends_eV": {"r²SCAN": [0.45, 1.16]}, "top_over_the_lowest_form_eV": {"r²SCAN": 1.16}}, {"hop": 4, "between_forms": ["B", "A"], "atoms_that_move_A": [["B", 3.86], ["Cu", 1.74], ["Cu", 1.58]], "B_at_the_top": {"height_A": 0.1, "neighbours_A": {"Cu": [1.97, 1.98, 2.01, 2.04, 2.04, 2.08]}, "next_atom_beyond_those_A": 2.98, "Voronoi_volume_A3": 9.0, "Bader_charge_e": -0.22}, "top_over_its_two_ends_eV": {"r²SCAN": [0.75, 1.45]}, "top_over_the_lowest_form_eV": {"r²SCAN": 1.45}}], "lowest_route_along_[001]": {"hops_in_a_repeat": 2, "repeat_A": {"[001]": 3.58, "[1-20]": 0.0}, "highest_hop": 2, "migration_barrier_eV": {"r²SCAN": 1.02, "PBEsol": 1.07, "RPBE": 0.83}}, "lowest_route_along_[1-20]": {"hops_in_a_repeat": 2, "repeat_A": {"[001]": 1.79, "[1-20]": 4.0}, "highest_hop": 4, "migration_barrier_eV": {"r²SCAN": 1.45, "PBEsol": 1.54, "RPBE": 1.2}}}], "result": {"in the perfect crystal": {"carried_in_r²SCAN_by": "B as an interstitial", "activation_energy_eV": {"r²SCAN": 0.96, "PBEsol": 0.98, "RPBE": 0.88}}, "along [001]": {"carried_in_r²SCAN_by": "B as an interstitial", "activation_energy_eV": {"r²SCAN": 1.02, "PBEsol": 1.07, "RPBE": 0.83}}, "along [1-20]": {"carried_in_r²SCAN_by": "B as an interstitial", "activation_energy_eV": {"r²SCAN": 1.45, "PBEsol": 1.54, "RPBE": 1.2}}, "segregation_energy_eV_negative_if_bound": {"r²SCAN": -1.61, "PBEsol": -1.68, "RPBE": -1.25}, "easiest_top_over_the_lowest_state_in_the_perfect_crystal_eV": {"r²SCAN": -0.59, "PBEsol": -0.61, "RPBE": -0.42}, "easiest_direction_less_the_perfect_crystal_eV": {"r²SCAN": 0.06, "PBEsol": 0.09, "RPBE": -0.05}, "agreement": "In r²SCAN and PBEsol the activation energy is higher along the boundary. In RPBE the difference is within 0.05 eV of zero. They span 0.14 eV, or 156% of the largest.", "with_the_segregation_energy_counted": {"about": "That difference plus the segregation energy is the change in the activation energy of the flux of B, while it's dilute and in equilibrium with the perfect crystal. A strongly bound one soon fills its sites, and then gains less.", "easiest_direction_less_the_perfect_crystal_eV": {"r²SCAN": -1.55, "PBEsol": -1.59, "RPBE": -1.3}, "agreement": "The methods agree on the sign. In r²SCAN, PBEsol and RPBE that flux has a lower activation energy along the boundary. They span 0.29 eV, or 18% of the largest."}, "log10_rates": {"about": "The common logarithm of (kT/h) exp(−E/kT), per second, with that activation energy as E. The prefactor is assumed, and entropies and correlation are left out, so it may be off by a few powers of ten.", "at_100_C": {"easiest direction": {"r²SCAN": -0.9, "PBEsol": -1.6, "RPBE": 1.7, "spread": 3.3}, "perfect crystal": {"r²SCAN": -0.1, "PBEsol": -0.3, "RPBE": 1.0, "spread": 1.3}}, "at_400_C": {"easiest direction": {"r²SCAN": 5.5, "PBEsol": 5.1, "RPBE": 6.9, "spread": 1.8}, "perfect crystal": {"r²SCAN": 6.0, "PBEsol": 5.8, "RPBE": 6.6, "spread": 0.8}}}}, "structures": {"of": "B as an interstitial, at the boundary, relaxed in r²SCAN", "cell_A": [[10.727, 0.0, 0.0], [3.5757, 7.9954, 0.0], [0.0, 0.0, 24.6857]], "boundary_at_z_A": 12.34, "symbols": "Cu Cu Cu Cu Cu Cu Cu Cu Cu Cu Cu Cu Cu Cu Cu Cu Cu Cu Cu Cu Cu Cu Cu Cu Cu Cu Cu Cu Cu Cu Cu Cu Cu Cu Cu Cu Cu Cu Cu Cu Cu Cu Cu Cu Cu Cu Cu Cu Cu Cu Cu Cu Cu Cu Cu Cu Cu Cu Cu Cu Cu Cu Cu Cu Cu Cu Cu Cu Cu Cu Cu Cu Cu Cu Cu Cu Cu Cu Cu Cu Cu Cu Cu Cu Cu Cu Cu Cu Cu Cu Cu Cu Cu Cu Cu Cu Cu Cu Cu Cu Cu Cu Cu Cu Cu Cu Cu Cu Cu Cu Cu Cu Cu Cu Cu Cu Cu Cu Cu Cu Cu Cu Cu Cu Cu Cu Cu Cu Cu Cu Cu Cu Cu Cu Cu Cu Cu Cu Cu Cu Cu Cu Cu Cu Cu Cu Cu Cu Cu Cu Cu Cu Cu Cu Cu Cu Cu Cu Cu Cu Cu Cu Cu Cu Cu Cu Cu Cu Cu Cu Cu Cu Cu Cu Cu Cu Cu Cu Cu Cu B", "lowest_form_A": [[-0.89, 3.9, 0.0], [0.89, 2.36, 1.13], [2.68, 0.77, 1.67], [2.68, 0.77, 23.01], [0.89, 2.36, 23.55], [2.68, 3.9, 0.0], [4.47, 2.36, 1.13], [6.26, 0.77, 1.67], [6.26, 0.77, 23.01], [4.47, 2.36, 23.55], [0.89, 7.9, 0.0], [2.68, 6.36, 1.13], [4.47, 4.77, 1.67], [4.47, 4.77, 23.01], [2.68, 6.36, 23.55], [6.26, 3.9, 0.0], [8.04, 2.36, 1.13], [9.83, 0.77, 1.67], [9.83, 0.77, 23.01], [8.04, 2.36, 23.55], [4.47, 7.9, 0.0], [6.26, 6.36, 1.13], [8.04, 4.77, 1.67], [8.04, 4.77, 23.01], [6.26, 6.36, 23.55], [8.04, 7.9, 0.0], [9.83, 6.36, 1.13], [11.62, 4.77, 1.67], [11.62, 4.77, 23.01], [9.83, 6.36, 23.55], [-0.89, 3.2, 2.56], [0.9, 1.57, 3.4], [0.9, 3.99, 4.15], [-0.89, 2.39, 4.96], [0.9, 0.78, 5.78], [0.9, 3.19, 6.54], [2.69, 1.58, 7.36], [0.9, -0.02, 8.17], [0.91, 2.4, 8.91], [2.67, 0.76, 9.79], [-0.9, 3.24, 10.54], [0.85, 1.6, 11.2], [2.66, 0.08, 12.34], [0.85, 1.6, 13.49], [-0.9, 3.24, 14.14], [2.67, 0.77, 14.9], [0.91, 2.4, 15.77], [0.9, -0.02, 16.51], [2.69, 1.58, 17.32], [0.9, 3.19, 18.14], [0.9, 0.79, 18.91], [-0.9, 2.39, 19.72], [0.9, 3.99, 20.54], [0.89, 1.57, 21.28], [-0.89, 3.21, 22.13], [2.68, 3.21, 2.56], [4.47, 1.56, 3.4], [4.47, 3.98, 4.15], [2.68, 2.39, 4.96], [4.47, 0.78, 5.78], [4.47, 3.18, 6.55], [6.25, 1.58, 7.36], [4.47, -0.02, 8.19], [4.47, 2.4, 8.93], [6.26, 0.76, 9.78], [2.67, 3.19, 10.66], [4.47, 1.62, 11.21], [6.27, 0.08, 12.34], [4.47, 1.62, 13.48], [2.67, 3.19, 14.02], [6.26, 0.76, 14.9], [4.47, 2.4, 15.75], [4.46, -0.02, 16.5], [6.25, 1.58, 17.32], [4.47, 3.18, 18.14], [4.47, 0.78, 18.91], [2.68, 2.39, 19.73], [4.47, 3.98, 20.54], [4.47, 1.56, 21.29], [2.68, 3.21, 22.13], [0.9, 7.2, 2.56], [2.68, 5.57, 3.4], [2.68, 7.98, 4.15], [0.9, 6.39, 4.96], [2.69, 4.78, 5.78], [2.69, 7.19, 6.56], [4.47, 5.58, 7.37], [2.69, 3.98, 8.18], [2.69, 6.39, 8.93], [4.47, 4.75, 9.79], [0.9, 7.18, 10.64], [2.66, 5.58, 11.21], [4.47, 4.06, 12.34], [2.66, 5.59, 13.47], [0.89, 7.19, 14.04], [4.47, 4.75, 14.9], [2.69, 6.39, 15.75], [2.69, 3.98, 16.51], [4.47, 5.58, 17.31], [2.68, 7.19, 18.13], [2.69, 4.78, 18.91], [0.9, 6.39, 19.72], [2.68, 7.98, 20.53], [2.68, 5.57, 21.29], [0.9, 7.2, 22.13], [6.26, 3.2, 2.56], [8.04, 1.57, 3.4], [8.04, 3.98, 4.15], [6.25, 2.38, 4.96], [8.04, 0.78, 5.78], [8.04, 3.19, 6.54], [9.83, 1.58, 7.36], [8.04, -0.02, 8.17], [8.03, 2.4, 8.91], [9.84, 0.74, 9.72], [6.27, 3.19, 10.66], [8.09, 1.6, 11.19], [9.83, -0.0, 12.34], [8.09, 1.61, 13.49], [6.27, 3.19, 14.02], [9.83, 0.74, 14.96], [8.03, 2.4, 15.77], [8.04, -0.02, 16.51], [9.83, 1.59, 17.33], [8.04, 3.19, 18.14], [8.04, 0.78, 18.91], [6.25, 2.38, 19.73], [8.04, 3.98, 20.54], [8.05, 1.57, 21.28], [6.26, 3.2, 22.13], [4.47, 7.2, 2.56], [6.25, 5.57, 3.4], [6.26, 7.98, 4.15], [4.47, 6.39, 4.96], [6.25, 4.78, 5.77], [6.26, 7.18, 6.55], [8.04, 5.58, 7.36], [6.25, 3.98, 8.18], [6.26, 6.4, 8.94], [8.04, 4.78, 9.75], [4.47, 7.16, 10.67], [6.28, 5.58, 11.21], [8.12, 4.0, 12.34], [6.28, 5.59, 13.47], [4.48, 7.17, 14.02], [8.04, 4.78, 14.94], [6.25, 6.4, 15.75], [6.25, 3.98, 16.51], [8.04, 5.58, 17.33], [6.26, 7.18, 18.13], [6.25, 4.78, 18.91], [4.47, 6.39, 19.72], [6.26, 7.98, 20.53], [6.25, 5.57, 21.28], [4.47, 7.2, 22.13], [8.04, 7.2, 2.56], [9.83, 5.57, 3.4], [9.83, 7.98, 4.15], [8.04, 6.38, 4.96], [9.83, 4.78, 5.76], [9.83, 7.18, 6.55], [11.63, 5.58, 7.36], [9.83, 3.99, 8.14], [9.83, 6.4, 8.93], [11.62, 4.77, 9.75], [8.04, 7.21, 10.67], [9.83, 5.64, 11.2], [11.54, 4.0, 12.34], [9.82, 5.64, 13.48], [8.04, 7.21, 14.01], [11.62, 4.77, 14.93], [9.83, 6.4, 15.76], [9.83, 3.99, 16.55], [11.62, 5.58, 17.33], [9.83, 7.18, 18.14], [9.83, 4.78, 18.92], [8.04, 6.38, 19.73], [9.83, 7.98, 20.53], [9.83, 5.56, 21.29], [8.04, 7.2, 22.13], [-0.89, 2.18, 12.34]], "top_of_the_easiest_route_A": [[-0.89, 3.9, 0.0], [0.89, 2.36, 1.13], [2.68, 0.77, 1.67], [2.68, 0.77, 23.01], [0.89, 2.36, 23.55], [2.68, 3.9, 0.0], [4.47, 2.36, 1.13], [6.26, 0.77, 1.67], [6.26, 0.77, 23.01], [4.47, 2.36, 23.55], [0.89, 7.9, 0.0], [2.68, 6.36, 1.13], [4.47, 4.77, 1.67], [4.47, 4.77, 23.01], [2.68, 6.36, 23.55], [6.26, 3.9, 0.0], [8.04, 2.36, 1.13], [9.83, 0.77, 1.67], [9.83, 0.77, 23.01], [8.04, 2.36, 23.55], [4.47, 7.9, 0.0], [6.26, 6.36, 1.13], [8.04, 4.77, 1.67], [8.04, 4.77, 23.01], [6.26, 6.36, 23.55], [8.04, 7.9, 0.0], [9.83, 6.36, 1.13], [11.62, 4.77, 1.67], [11.62, 4.77, 23.01], [9.83, 6.36, 23.55], [-0.89, 3.22, 2.56], [0.89, 1.6, 3.41], [0.89, 4.03, 4.16], [-0.89, 2.44, 4.98], [0.89, 0.85, 5.79], [0.9, 3.26, 6.56], [2.68, 1.67, 7.38], [0.9, 0.09, 8.2], [0.9, 2.51, 8.97], [2.69, 0.89, 9.8], [-0.92, 3.36, 10.54], [0.94, 1.76, 11.29], [2.74, 0.04, 12.36], [0.92, 1.23, 13.58], [-0.93, 2.58, 12.86], [2.76, 0.52, 14.89], [0.94, 2.31, 15.72], [0.9, -0.09, 16.45], [2.68, 1.47, 17.31], [0.89, 3.1, 18.11], [0.9, 0.71, 18.9], [-0.89, 2.32, 19.71], [0.89, 3.94, 20.53], [0.89, 1.53, 21.28], [-0.89, 3.18, 22.12], [2.68, 3.22, 2.56], [4.47, 1.6, 3.41], [4.47, 4.03, 4.15], [2.68, 2.44, 4.97], [4.47, 0.85, 5.79], [4.47, 3.26, 6.56], [6.26, 1.67, 7.38], [4.47, 0.08, 8.19], [4.47, 2.5, 8.95], [6.24, 0.89, 9.78], [2.72, 3.35, 10.6], [4.45, 1.78, 11.29], [6.27, 0.12, 12.23], [4.58, 1.32, 13.53], [2.72, 2.82, 13.23], [6.24, 0.58, 15.02], [4.44, 2.25, 15.75], [4.45, -0.17, 16.53], [6.24, 1.46, 17.35], [4.47, 3.08, 18.16], [4.46, 0.7, 18.93], [2.67, 2.32, 19.72], [4.47, 3.93, 20.55], [4.46, 1.53, 21.29], [2.68, 3.18, 22.12], [0.89, 7.22, 2.56], [2.68, 5.6, 3.4], [2.68, 8.02, 4.16], [0.9, 6.44, 4.97], [2.68, 4.85, 5.78], [2.68, 7.26, 6.57], [4.47, 5.68, 7.36], [2.69, 4.09, 8.17], [2.7, 6.51, 8.95], [4.49, 4.91, 9.76], [0.88, 7.28, 10.66], [2.73, 5.76, 11.25], [4.55, 4.2, 12.28], [2.58, 5.3, 13.52], [0.75, 6.96, 13.93], [4.43, 4.58, 14.91], [2.72, 6.3, 15.77], [2.74, 3.87, 16.59], [4.47, 5.49, 17.34], [2.7, 7.11, 18.14], [2.69, 4.71, 18.95], [0.89, 6.33, 19.76], [2.69, 7.94, 20.54], [2.68, 5.53, 21.3], [0.89, 7.19, 22.14], [6.26, 3.22, 2.56], [8.05, 1.6, 3.41], [8.05, 4.03, 4.15], [6.26, 2.44, 4.97], [8.05, 0.84, 5.8], [8.05, 3.26, 6.55], [9.84, 1.66, 7.4], [8.04, 0.07, 8.21], [8.04, 2.5, 8.94], [9.85, 0.88, 9.82], [6.25, 3.32, 10.6], [8.04, 1.73, 11.25], [9.75, 0.04, 12.36], [7.87, 1.4, 13.54], [6.2, 3.09, 14.02], [9.74, 0.62, 14.89], [8.0, 2.26, 15.77], [8.04, -0.16, 16.51], [9.83, 1.47, 17.29], [8.04, 3.08, 18.13], [8.05, 0.7, 18.91], [6.26, 2.32, 19.73], [8.04, 3.93, 20.53], [8.05, 1.53, 21.29], [6.26, 3.18, 22.13], [4.47, 7.22, 2.56], [6.26, 5.6, 3.4], [6.26, 8.03, 4.16], [4.47, 6.44, 4.96], [6.26, 4.85, 5.78], [6.26, 7.26, 6.56], [8.04, 5.67, 7.37], [6.26, 4.08, 8.16], [6.26, 6.52, 8.94], [8.04, 4.9, 9.77], [4.49, 7.34, 10.69], [6.27, 5.74, 11.23], [7.93, 4.11, 12.31], [6.28, 5.53, 13.52], [4.37, 6.91, 13.93], [7.98, 4.6, 14.97], [6.23, 6.25, 15.78], [6.21, 3.84, 16.52], [8.02, 5.46, 17.34], [6.24, 7.09, 18.13], [6.25, 4.7, 18.92], [4.47, 6.33, 19.74], [6.25, 7.93, 20.54], [6.26, 5.53, 21.29], [4.47, 7.19, 22.13], [8.05, 7.22, 2.56], [9.83, 5.6, 3.4], [9.84, 8.02, 4.16], [8.05, 6.44, 4.97], [9.83, 4.85, 5.77], [9.84, 7.26, 6.58], [11.62, 5.68, 7.36], [9.83, 4.09, 8.15], [9.82, 6.49, 8.99], [11.61, 4.93, 9.73], [8.04, 7.34, 10.64], [9.75, 5.75, 11.4], [11.64, 4.22, 12.05], [9.94, 4.9, 13.65], [8.3, 6.85, 13.79], [11.7, 4.72, 15.2], [9.8, 6.23, 15.76], [9.81, 3.86, 16.52], [11.63, 5.52, 17.43], [9.82, 7.09, 18.14], [9.82, 4.7, 18.93], [8.03, 6.32, 19.73], [9.83, 7.93, 20.54], [9.83, 5.53, 21.29], [8.04, 7.18, 22.13], [11.46, 3.27, 13.84]]}, "notes_on_the_results": {"doubts": ["For B as an interstitial, at the boundary: its highest hop along [1-20] moves 3 atoms at once, by 7.2 Å in all, in a cell only 8.8 Å wide, so its barrier may depend on that width."]}, "run_times": ["search for forms and paths on the learned potential PET-MAD, 11 runs (108 to 181 atoms): 2 to 397 s each on 8 vCPUs (AMD EPYC, Intel Xeon).", "search for forms and paths on the learned potential PET-MAD (181 atoms): 4,424 s on 16 vCPUs (AMD EPYC).", "force constants on the learned potential PET-MAD, from which DFT's optimiser starts, 6 runs (180 to 181 atoms): 55 to 192 s each on 8 vCPUs (AMD EPYC, Intel Xeon).", "r²SCAN relaxations of forms, paths and saddles in the DFT code, 8 runs (180 to 181 atoms): 10 to 54 s each on one H100.", "r²SCAN single point, with a search for lower electronic states, in the DFT code, 12 runs (108 to 181 atoms): 35 to 73 s each on one H100.", "PBEsol stresses of the perfect crystal, for its lattice, in the DFT code (1 atoms): 4 s on 16 vCPUs (AMD EPYC).", "PBEsol single point, with a search for lower electronic states, in the DFT code, 4 runs (180 to 181 atoms): 29 to 38 s each on one H100.", "RPBE stresses of the perfect crystal, for its lattice, in the DFT code (1 atoms): 5 s on 16 vCPUs (AMD EPYC).", "RPBE single point, with a search for lower electronic states, in the DFT code, 4 runs (180 to 181 atoms): 30 to 44 s each on one H100.", "r²SCAN single point, with a search for lower electronic states, in the DFT code, 2 runs (108 to 180 atoms): 371 to 819 s each on 16 vCPUs (AMD EPYC).", "PBEsol single point, with a search for lower electronic states, in the DFT code (180 atoms): 609 s on 16 vCPUs (AMD EPYC).", "RPBE single point, with a search for lower electronic states, in the DFT code (180 atoms): 500 s on 16 vCPUs (AMD EPYC).", "r²SCAN relaxations of forms, paths and saddles in the DFT code, 3 runs (108 to 109 atoms): 324 to 870 s each on 8 vCPUs (AMD EPYC 9755, Intel Xeon).", "PBEsol single point, with a search for lower electronic states, in the DFT code, 4 runs (108 to 109 atoms): 311 to 765 s each on 8 vCPUs (AMD EPYC, AMD EPYC 9755).", "RPBE single point, with a search for lower electronic states, in the DFT code, 4 runs (108 to 109 atoms): 339 to 686 s each on 8 vCPUs (AMD EPYC, AMD EPYC 9755)."]}